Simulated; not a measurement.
{"formula": "FrK2Br3", "space_group": "P-3m1", "property": "orbital make-up of the electronic states", "method": {"name": "r²SCAN+rVV10, with Löwdin's projections of the states", "program": "our DFT code", "known_error": "In our tests on 61 crystals, our DFT code and VASP agreed within 0.05 eV on a centre and 1 point on a share nine times in ten, but another choice of orbitals often changes a share by 10 to 60% of itself, and typically moves a centre by 0.1 eV, or by 0.3 for an early metal's d and 0.7 for a metal's p."}, "notes": ["Our DFT code projects the states on free atoms' orbitals, made orthogonal by Löwdin's method, and our own script averages over energy, so counts and shares are approximate.", "A shell's centre is the mean energy of the middle 80% of its filled states, over all its element's atoms, and its marks are the means around their 10% and 90% points. Its count includes its share of the bonds, so a formally empty shell has one too.", "Energies are from the valence-band top, and states are counted down to −17 eV. A shell may have gaps between its marks, so its centre is a mean and needn't be a level. Weight in a distant band can pull a mark far out, and the centre too.", "The shares of the highest filled and the lowest empty state are means over any states that are degenerate with them. Those within 0.3 eV can differ, since a flatter band nearby can outweigh that state.", "These states are calculated without spin–orbit coupling, which would split Br 4p.", "The remaining notes are on the crystal's structure and ground state.", "Rough estimates, from structures that learned potentials relaxed, put some other structures of this formula higher, and DFT didn't calculate them.", "Nearly all the compounds of Fr from which the hull is built are copies of like elements' compounds, so a missing competing phase is likelier than usual.", "The gap of a halide in r²SCAN+rVV10 is typically 25 to 35% too narrow, by our tests.", "With spin–orbit coupling a gap in r²SCAN+rVV10 is usually too narrow, so it needn't be nearer the real one than the gap without."], "caution": "Some of these results are doubtful; see the notes after them.", "values": {"filled_shells": {"K 3p": {"electrons_per_atom": 6.0, "centre_eV": -11.46, "lower_mark_eV": -11.6, "upper_mark_eV": -11.3}, "Br 4p": {"electrons_per_atom": 5.8, "centre_eV": -0.46, "lower_mark_eV": -0.9, "upper_mark_eV": -0.2}}, "shares_within_0.3_eV_of_the_valence_band_top_percent": {"Br 4p": 97, "the rest": 3}, "shares_within_0.3_eV_of_the_conduction_band_bottom_percent": {"Br 4p": 4, "the rest": 96}, "shares_of_the_highest_filled_state_percent": {"Br 4p": 98, "the rest": 2}, "shares_of_the_lowest_empty_state_percent": {"Br 4p": 2, "the rest": 98}}, "structure": {"cell": {"a": 4.764, "c": 12.02}, "sites": [["Fr", "1a", 0, 0, 0], ["K", "2d", "1/3", "2/3", 0.3485], ["Br", "1b", 0, 0, 0.5], ["Br", "2d", "1/3", "2/3", 0.8023]], "relaxed_in": "r²SCAN+rVV10", "starting_structure": "a guess, made by putting other elements into another crystal's structure, with its cell estimated from like compounds, by learned potentials and a fit to DFT's volumes"}, "ground_state": {"method": "r²SCAN+rVV10", "program": "our DFT code", "energy_above_hull_meV_per_atom": 29, "magnetic_order": "none"}, "notes_on_the_results": {"notes": ["The highest energy at which K 3p holds most of the states is −11.24 eV, and the next band begins 5.40 eV above that.", "The rest of the states lies in shells that aren't named, such as most elements' outer s, or in no orbital, as between the atoms. At the conduction-band bottom it is so large that the named shells are a poor description. Most metals' empty p shells aren't projected on, so their neighbours' counts and shares take in part of that weight."]}, "run_times": {"this_property": ["Our DFT code, r²SCAN+rVV10 single point with density of states (6 atoms, 108 k-points, 980-point k-mesh for the density of states): 15 s on 16 vCPUs (Intel Xeon)."]}}